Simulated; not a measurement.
{"series": "Al clusters on monolayer WSe₂", "what_changes": "the number of atoms", "about": "These values are gathered from the members' own records, and the series may have further members that aren't given here. A pair of members is compared in the methods that have both. The methods disagree on it if two put it in opposite orders, each by more than any stated margin, and it's otherwise too close to tell if one is within that margin. Signs are counted likewise. A percentage is null where the mean size is within the margin. Agreement between methods doesn't show that they're right.", "quantities": [{"quantity": "binding of the last atom, against a lone adatom, in eV", "methods_and_checks": ["Slab DFT in our DFT code, on the lowest flat and heaped clusters that a search with learned potentials and DFT found. Each semilocal method relaxed those, and any hybrid's or VASP's values are single points. A positive binding is a gain. One that breaks or much stretches a bond of the slab counts as reacted, and is used only where no other was found, or where most clusters react. A cluster is heaped if an atom sits on top of others, or stands over 1.2 Å above one and clearly further from the slab, so an upright one counts. Any other is called flat, and can be tilted, puckered or even three-dimensional. Either may be a saddle. This method missed our own marks against measurements. In r²SCAN+rVV10, dimers' binding on metals had a median error of 47% (0.09 eV; always guessing the measured median gives 34%), too strong in 6 of 14, with the right sign in 10 of 11 changes over 0.1 eV. Lone atoms' binding, nearly all on metals, had a median error of 26% (0.53 eV; always guessing the measured median gives 15%), too strong in 21 of 26, with the right sign in 48 of 62 changes over 0.1 eV. Whether the flat cluster of six is the lower gave the observed wetting in 50 of 59 pairs, and wrongly said 'wets' in 9 and 'does not wet' in 0, while guessing that metals alone are wetted gets 50. No nitride, silica or passivated face was among these. The search can miss a form's lowest cluster, and the slab, its mesh or a sheet's cell can be too small. A search of twice the effort from another seed, on 25 random pairs whose surface mostly stays intact, ended over 0.1 eV lower for 8 of 129 structures and as much higher for 1 (by at most 1.2 eV, or 11% of that one's binding against free atoms). It found 6 forms that the first hadn't, and missed 3. With a denser mesh (and a metal one layer thicker) or a wider sheet, the binding per atom of 12 clusters of four against free atoms moved by at most 0.09 eV (2%). Heaped less flat moved by at most 0.11 eV (10% of its mean size), but for one case whose new search missed the lowest heap, by 2.0 eV."], "members": [{"member": "2 atoms", "note": "Its own record lists doubts.", "r²SCAN+rVV10": 0.82, "PBEsol": 0.58, "rev-vdW-DF2": 0.59, "HSE06+D3(BJ)": 0.8}, {"member": "3 atoms", "note": "Its own record lists doubts.", "r²SCAN+rVV10": 1.35, "PBEsol": 1.21, "rev-vdW-DF2": 1.06}, {"member": "4 atoms", "note": "Its own record lists doubts.", "r²SCAN+rVV10": 1.89, "PBEsol": 1.91, "rev-vdW-DF2": 1.76}, {"member": "5 atoms", "note": "Its own record lists doubts.", "r²SCAN+rVV10": 1.46, "PBEsol": 1.36, "rev-vdW-DF2": 1.12}, {"member": "6 atoms", "note": "Its flat form's atoms differ in height by 0.9 Å, so that form isn't a level layer. Its own record lists doubts.", "r²SCAN+rVV10": 2.38, "PBEsol": 2.3, "rev-vdW-DF2": 1.93}], "agreement": {"margin": 0.05, "all methods": {"on_each_member's_sign": {"agree": 5, "disagree": 0}, "on_each_pair's_order": {"agree": 10, "disagree": 0}}, "PBEsol against r²SCAN+rVV10": {"on_each_member's_sign": {"agree": 5, "disagree": 0}, "on_each_pair's_order": {"agree": 10, "disagree": 0}, "mean_difference": -0.108, "mean_absolute_difference_as_percent_of_the_mean_size": 7.3, "mean_absolute_difference_in_changes_between_members_as_percent_of_their_mean_size": 15.8}, "rev-vdW-DF2 against r²SCAN+rVV10": {"on_each_member's_sign": {"agree": 5, "disagree": 0}, "on_each_pair's_order": {"agree": 10, "disagree": 0}, "mean_difference": -0.288, "mean_absolute_difference_as_percent_of_the_mean_size": 18.2, "mean_absolute_difference_in_changes_between_members_as_percent_of_their_mean_size": 20.5}}}, {"quantity": "energy per atom over the bulk metal, in eV", "methods_and_checks": ["Slab DFT in our DFT code, on the lowest flat and heaped clusters that a search with learned potentials and DFT found. Each semilocal method relaxed those, and any hybrid's or VASP's values are single points. A positive binding is a gain. One that breaks or much stretches a bond of the slab counts as reacted, and is used only where no other was found, or where most clusters react. A cluster is heaped if an atom sits on top of others, or stands over 1.2 Å above one and clearly further from the slab, so an upright one counts. Any other is called flat, and can be tilted, puckered or even three-dimensional. Either may be a saddle. This method missed our own marks against measurements. In r²SCAN+rVV10, dimers' binding on metals had a median error of 47% (0.09 eV; always guessing the measured median gives 34%), too strong in 6 of 14, with the right sign in 10 of 11 changes over 0.1 eV. Lone atoms' binding, nearly all on metals, had a median error of 26% (0.53 eV; always guessing the measured median gives 15%), too strong in 21 of 26, with the right sign in 48 of 62 changes over 0.1 eV. Whether the flat cluster of six is the lower gave the observed wetting in 50 of 59 pairs, and wrongly said 'wets' in 9 and 'does not wet' in 0, while guessing that metals alone are wetted gets 50. No nitride, silica or passivated face was among these. The search can miss a form's lowest cluster, and the slab, its mesh or a sheet's cell can be too small. A search of twice the effort from another seed, on 25 random pairs whose surface mostly stays intact, ended over 0.1 eV lower for 8 of 129 structures and as much higher for 1 (by at most 1.2 eV, or 11% of that one's binding against free atoms). It found 6 forms that the first hadn't, and missed 3. With a denser mesh (and a metal one layer thicker) or a wider sheet, the binding per atom of 12 clusters of four against free atoms moved by at most 0.09 eV (2%). Heaped less flat moved by at most 0.11 eV (10% of its mean size), but for one case whose new search missed the lowest heap, by 2.0 eV."], "members": [{"member": "2 atoms", "note": "Its own record lists doubts.", "r²SCAN+rVV10": 2.33, "PBEsol": 2.28, "rev-vdW-DF2": 1.98}, {"member": "3 atoms", "note": "Its own record lists doubts.", "r²SCAN+rVV10": 2.01, "PBEsol": 1.97, "rev-vdW-DF2": 1.72}, {"member": "4 atoms", "note": "Its own record lists doubts.", "r²SCAN+rVV10": 1.72, "PBEsol": 1.64, "rev-vdW-DF2": 1.42}, {"member": "5 atoms", "note": "Its own record lists doubts.", "r²SCAN+rVV10": 1.63, "PBEsol": 1.56, "rev-vdW-DF2": 1.37}, {"member": "6 atoms", "note": "Its flat form's atoms differ in height by 0.9 Å, so that form isn't a level layer. Its own record lists doubts.", "r²SCAN+rVV10": 1.42, "PBEsol": 1.34, "rev-vdW-DF2": 1.2}], "agreement": {"margin": 0.04, "all methods": {"on_each_member's_sign": {"agree": 5, "disagree": 0}, "on_each_pair's_order": {"agree": 10, "disagree": 0}}, "PBEsol against r²SCAN+rVV10": {"on_each_member's_sign": {"agree": 5, "disagree": 0}, "on_each_pair's_order": {"agree": 10, "disagree": 0}, "mean_difference": -0.064, "mean_absolute_difference_as_percent_of_the_mean_size": 3.5, "mean_absolute_difference_in_changes_between_members_as_percent_of_their_mean_size": 5.0}, "rev-vdW-DF2 against r²SCAN+rVV10": {"on_each_member's_sign": {"agree": 5, "disagree": 0}, "on_each_pair's_order": {"agree": 10, "disagree": 0}, "mean_difference": -0.284, "mean_absolute_difference_as_percent_of_the_mean_size": 15.6, "mean_absolute_difference_in_changes_between_members_as_percent_of_their_mean_size": 13.6}}}, {"quantity": "heaped less flat, for the whole cluster (positive if flat is lower), in eV", "methods_and_checks": ["Slab DFT in our DFT code, on the lowest flat and heaped clusters that a search with learned potentials and DFT found. Each semilocal method relaxed those, and any hybrid's or VASP's values are single points. A positive binding is a gain. One that breaks or much stretches a bond of the slab counts as reacted, and is used only where no other was found, or where most clusters react. A cluster is heaped if an atom sits on top of others, or stands over 1.2 Å above one and clearly further from the slab, so an upright one counts. Any other is called flat, and can be tilted, puckered or even three-dimensional. Either may be a saddle. This method missed our own marks against measurements. In r²SCAN+rVV10, dimers' binding on metals had a median error of 47% (0.09 eV; always guessing the measured median gives 34%), too strong in 6 of 14, with the right sign in 10 of 11 changes over 0.1 eV. Lone atoms' binding, nearly all on metals, had a median error of 26% (0.53 eV; always guessing the measured median gives 15%), too strong in 21 of 26, with the right sign in 48 of 62 changes over 0.1 eV. Whether the flat cluster of six is the lower gave the observed wetting in 50 of 59 pairs, and wrongly said 'wets' in 9 and 'does not wet' in 0, while guessing that metals alone are wetted gets 50. No nitride, silica or passivated face was among these. The search can miss a form's lowest cluster, and the slab, its mesh or a sheet's cell can be too small. A search of twice the effort from another seed, on 25 random pairs whose surface mostly stays intact, ended over 0.1 eV lower for 8 of 129 structures and as much higher for 1 (by at most 1.2 eV, or 11% of that one's binding against free atoms). It found 6 forms that the first hadn't, and missed 3. With a denser mesh (and a metal one layer thicker) or a wider sheet, the binding per atom of 12 clusters of four against free atoms moved by at most 0.09 eV (2%). Heaped less flat moved by at most 0.11 eV (10% of its mean size), but for one case whose new search missed the lowest heap, by 2.0 eV."], "members": [{"member": "3 atoms", "note": "Its own record lists doubts.", "r²SCAN+rVV10": 0.16, "PBEsol": 0.15, "rev-vdW-DF2": 0.22}, {"member": "4 atoms", "note": "Its own record lists doubts.", "r²SCAN+rVV10": 0.63, "PBEsol": 0.64, "rev-vdW-DF2": 0.68, "HSE06+D3(BJ)": 0.76}, {"member": "5 atoms", "note": "Its own record lists doubts.", "r²SCAN+rVV10": -0.1, "PBEsol": -0.33, "rev-vdW-DF2": -0.16}, {"member": "6 atoms", "note": "Its flat form's atoms differ in height by 0.9 Å, so that form isn't a level layer. Its own record lists doubts.", "r²SCAN+rVV10": -0.97, "PBEsol": -1.01, "rev-vdW-DF2": -0.81, "HSE06+D3(BJ)": -0.7}], "agreement": {"margin": 0.05, "all methods": {"on_each_member's_sign": {"agree": 4, "disagree": 0}, "on_each_pair's_order": {"agree": 6, "disagree": 0}}, "PBEsol against r²SCAN+rVV10": {"on_each_member's_sign": {"agree": 4, "disagree": 0}, "on_each_pair's_order": {"agree": 6, "disagree": 0}, "mean_difference": -0.0675, "mean_absolute_difference_as_percent_of_the_mean_size": 15.6, "mean_absolute_difference_in_changes_between_members_as_percent_of_their_mean_size": 14.8}, "rev-vdW-DF2 against r²SCAN+rVV10": {"on_each_member's_sign": {"agree": 4, "disagree": 0}, "on_each_pair's_order": {"agree": 6, "disagree": 0}, "mean_difference": 0.0525, "mean_absolute_difference_as_percent_of_the_mean_size": 17.7, "mean_absolute_difference_in_changes_between_members_as_percent_of_their_mean_size": 13.2}, "HSE06+D3(BJ) against r²SCAN+rVV10": {"on_each_member's_sign": {"agree": 2, "disagree": 0}, "on_each_pair's_order": {"agree": 1, "disagree": 0}, "mean_difference": 0.2, "mean_absolute_difference_as_percent_of_the_mean_size": 25.0, "mean_absolute_difference_in_changes_between_members_as_percent_of_their_mean_size": 8.8}}}]}